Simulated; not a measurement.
{"title": "Ordered monolayers of R–PO(OH)₂ (R = ethyl) on bare W(110)", "method": "Plane-wave PAW DFT in VASP 6.6.1, at 0 K with no vibrations. rev-vdW-DF2 relaxed the structures, and r²SCAN+rVV10, optB88-vdW and BEEF-vdW are single points on those. The three vdW-DFs use VASP's recommended PAW datasets at 500 eV, and r²SCAN+rVV10 harder ones at 600 eV. The single points have real-space projectors, a dipole correction and on a metal a finer mesh of k-points than the relaxations. Smearing is Gaussian, of 0.15 eV on a metal and otherwise 0.03, and energies are extrapolated to none. At each density, rigid molecules with extended chains were packed from random starts, the learned potential PET-MAD-S with D3 relaxed and varied the best of those, and DFT relaxed the lowest few. The free molecule is the lowest of up to four conformers, with its chain extended. A second search on the potential began from the lowest arrangements of the heads and their protons that it had found with ethyl tails.", "known_errors": "This kind of calculation missed our marks against measured monolayers, each of which was compared at its measured density, or else at the one with the lowest energy per molecule. For 33 layers the change of work function was off by 0.5 to 0.6 eV (69 to 87%, by the functional), mostly too negative, which is about as poor as guessing one value. Only 8 of those were measured from a clean face, and there rev-vdW-DF2 was off by 0.4 eV (56%). The tilts of 22 were off by 23° (109%), mostly too large. The thicknesses of 13 were off by 18%, and the densities of 18 by 19%, both mostly too small. The energies are unchecked. A second, harder search of 55 random layers found a packing over 0.1 eV lower for 3 of them, by up to 0.3 eV (16%). It moved their changes of work function, which depend strongly on the packing, by about 0.14 eV (12%) on average, and by up to 1.6 eV. Finer k-points moved 16 layers' energies by at most 0.02 eV (0.3% on average). The layer is a perfect crystal with at most three molecules in its cell, on a flat face. So small a cell can space the heads unevenly, which overstates a layer's crowding. A real layer has disordered chains, domains and pinholes, and may rebuild the face, as thiolates do on Cu, Ag and Au by binding adatoms. The search started from the stated form of the head, with acidic protons free to move, so another form may be lower. No barrier to forming the layer, or to its falling apart, was calculated. The energies leave out the entropy that a gas loses on binding, and any solvent, so they don't by themselves say which density forms. ", "face": {"name": "bare W(110)", "made": "The slab was cut from the bulk crystal, with 4 atomic layers. The lowest 2 are held at the bulk's places. It keeps the lattice constants of r²SCAN+rVV10, and was relaxed again in each layer's own cell."}, "molecule": {"formula": "C₂H₇O₃P", "smiles": "OP(=O)(O)CC", "R": "ethyl"}, "equation": "R–PO(OH)₂ → RPO₃H* + ½ H₂", "notation": "* marks what is on the face, and a negative energy is downhill from the clean face and the gas. A tilt is from the face's normal, and the thickness runs from the clean face's highest atom to each molecule's highest, both other than H, and is averaged over the cell's molecules. The change of work function is that of the vacuum level over the face, against that under the slab.", "layers": [{"molecules_per_nm²": 4.72, "area_per_molecule_Å²": 21.2, "molecules_in_the_cell": 1, "k_points": "9×10", "energy_of_the_equation_per_molecule_eV": {"rev-vdW-DF2": -2.94, "r²SCAN+rVV10": -3.17, "optB88-vdW": -3.08, "BEEF-vdW": -2.34}, "energy_per_area_in_rev-vdW-DF2_eV_per_nm²": -13.9, "change_of_work_function_eV": {"rev-vdW-DF2": -3.14, "r²SCAN+rVV10": -3.25, "optB88-vdW": -3.09, "BEEF-vdW": -3.01}, "work_function_of_the_clean_slab_eV": {"rev-vdW-DF2": 5.1, "r²SCAN+rVV10": 5.02, "optB88-vdW": 5.07, "BEEF-vdW": 5.07}, "thickness_Å": 5.0, "each_molecule's_bonds_to_the_face_Å": ["O–W 2.18, O–W 2.22, O–W 2.41"], "packings_relaxed_with_the_potential": 236, "DFT's_other_packings_above_it_eV_per_molecule": [0.07, 0.14]}, {"molecules_per_nm²": 4.04, "area_per_molecule_Å²": 24.7, "molecules_in_the_cell": 2, "k_points": "4×9", "energy_of_the_equation_per_molecule_eV": {"rev-vdW-DF2": -2.83, "r²SCAN+rVV10": -3.05, "optB88-vdW": -2.95, "BEEF-vdW": -2.25}, "energy_per_area_in_rev-vdW-DF2_eV_per_nm²": -11.4, "change_of_work_function_eV": {"rev-vdW-DF2": -2.99, "r²SCAN+rVV10": -3.12, "optB88-vdW": -2.96, "BEEF-vdW": -2.86}, "work_function_of_the_clean_slab_eV": {"rev-vdW-DF2": 5.08, "r²SCAN+rVV10": 5.02, "optB88-vdW": 5.07, "BEEF-vdW": 5.07}, "thickness_Å": 5.0, "each_molecule's_bonds_to_the_face_Å": ["O–W 2.19, O–W 2.21, O–W 2.47", "O–W 2.16, O–W 2.21, O–W 2.43"], "packings_relaxed_with_the_potential": 238, "DFT's_other_packings_above_it_eV_per_molecule": [0.0, 0.06, 0.06]}, {"molecules_per_nm²": 3.54, "area_per_molecule_Å²": 28.3, "molecules_in_the_cell": 1, "k_points": "7×9", "energy_of_the_equation_per_molecule_eV": {"rev-vdW-DF2": -2.81, "r²SCAN+rVV10": -3.03, "optB88-vdW": -2.98, "BEEF-vdW": -2.34}, "energy_per_area_in_rev-vdW-DF2_eV_per_nm²": -10.0, "change_of_work_function_eV": {"rev-vdW-DF2": -2.09, "r²SCAN+rVV10": -2.23, "optB88-vdW": -2.05, "BEEF-vdW": -2.0}, "work_function_of_the_clean_slab_eV": {"rev-vdW-DF2": 5.06, "r²SCAN+rVV10": 5.01, "optB88-vdW": 5.05, "BEEF-vdW": 5.05}, "thickness_Å": 4.5, "each_molecule's_bonds_to_the_face_Å": ["O–W 2.10, O–W 2.18"], "packings_relaxed_with_the_potential": 224, "DFT's_other_packings_above_it_eV_per_molecule": [0.06, 0.18]}], "between_the_densities": {"molecules_per_nm²_with_the_lowest_energy_per_molecule": {"rev-vdW-DF2": 4.72, "r²SCAN+rVV10": 4.72, "optB88-vdW": 4.72, "BEEF-vdW": 3.54}, "one_density_is_within_0.05_eV_of_the_lowest_in_every_method": true, "energy_of_each_added_molecule_eV": {"from 3.54 to 4.04 per nm²": {"rev-vdW-DF2": -2.9, "r²SCAN+rVV10": -3.2, "optB88-vdW": -2.8, "BEEF-vdW": -1.6}, "from 4.04 to 4.72 per nm²": {"rev-vdW-DF2": -3.6, "r²SCAN+rVV10": -3.9, "optB88-vdW": -3.9, "BEEF-vdW": -2.9}}, "note": "An added molecule's energy is a small difference between two layers, which magnifies their errors several times."}, "structure_of_one_layer": {"molecules_per_nm²": 4.72, "cell_Å": [[0.913, 5.162, 0.0], [-3.65, 2.581, 0.0], [0.0, 0.0, 30.0]], "atoms_Å": ["W -2.74 3.87 1.00 held", "W -1.83 5.16 3.24 held", "W -1.83 1.29 5.49", "W -0.92 2.58 7.66", "W 0.00 3.87 1.00 held", "W 0.00 0.00 3.24 held", "W -2.74 3.87 5.47", "W -1.82 5.17 7.73", "W -1.83 1.29 1.00 held", "W -0.91 2.58 3.24 held", "W -0.00 3.87 5.48", "W -3.65 2.59 7.67", "O -1.78 5.34 9.90", "P -1.59 6.77 10.40", "O -2.61 7.79 9.89", "O -0.14 7.41 10.04", "C -1.67 6.76 12.21", "C -2.96 6.09 12.71", "H 0.57 6.66 10.11", "H -1.60 7.81 12.54", "H -0.78 6.24 12.59", "H -3.85 6.53 12.23", "H -3.06 6.20 13.80", "H -2.96 5.02 12.47"]}, "run_times": ["rev-vdW-DF2 relaxation of a molecule in VASP, with the learned potential PET-MAD-S choosing the steps, 4 runs (13 atoms): 267 to 463 s each on 32 vCPUs (AMD EPYC, Intel Xeon).", "single points of a molecule in VASP, in rev-vdW-DF2, optB88-vdW, BEEF-vdW (13 atoms): 203 s on 32 vCPUs (Intel Xeon).", "single points of a molecule in VASP, in r²SCAN+rVV10 (13 atoms): 279 s on 32 vCPUs (AMD EPYC).", "rev-vdW-DF2 relaxation of a molecule in VASP, with the learned potential PET-MAD-S choosing the steps (2 atoms): 160 s on 8 vCPUs (AMD EPYC).", "single points of a molecule in VASP, in rev-vdW-DF2, optB88-vdW, BEEF-vdW (2 atoms): 206 s on 8 vCPUs (AMD EPYC).", "single points of a molecule in VASP, in r²SCAN+rVV10 (2 atoms): 183 s on 8 vCPUs (AMD EPYC).", "search over packings with the learned potential PET-MAD-S and D3, 10 runs (24 to 28 atoms): 120 to 288 s each on 16 vCPUs (AMD EPYC, Intel Xeon).", "rev-vdW-DF2 relaxation in VASP, with the learned potential PET-MAD-S choosing the steps, 14 runs (12 to 28 atoms): 664 to 2,347 s each on 16 vCPUs (AMD EPYC, Intel Xeon).", "single points in VASP, in rev-vdW-DF2, optB88-vdW, BEEF-vdW, 8 runs (12 to 28 atoms): 916 to 3,292 s each on 16 vCPUs (AMD EPYC).", "single points in VASP, in r²SCAN+rVV10, 6 runs (12 to 52 atoms): 1,791 to 6,059 s each on 32 vCPUs (AMD EPYC).", "single points in VASP, in rev-vdW-DF2, with spin, 2 runs (24 to 28 atoms): 553 to 609 s each on 16 vCPUs (AMD EPYC).", "search over packings with the learned potential PET-MAD-S and D3, 5 runs (52 atoms): 205 to 398 s each on 32 vCPUs (AMD EPYC, Intel Xeon).", "rev-vdW-DF2 relaxation in VASP, with the learned potential PET-MAD-S choosing the steps, 4 runs (52 atoms): 921 to 2,777 s each on 32 vCPUs (AMD EPYC, Intel Xeon).", "single points in VASP, in rev-vdW-DF2, optB88-vdW, BEEF-vdW, 2 runs (52 atoms): 2,538 to 2,599 s each on 32 vCPUs (AMD EPYC).", "single points in VASP, in rev-vdW-DF2, with spin (52 atoms): 506 s on 32 vCPUs (AMD EPYC)."]}